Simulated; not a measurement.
{"formula": "Sr2Pb7O16", "space_group": "R-3", "property": "band gap", "method": {"name": "HSE06, without phonons or spin–orbit coupling, but for the values that name the coupling", "program": "dft", "known_error": "In our tests on 27 semiconductors to which it gave under 1 eV, HSE06 missed the measured gap by 0.2 eV on average."}, "notes": ["The change that spin–orbit coupling makes to the gap is from HSE06 made self-consistent with it.", "Coordinates of k are in the reciprocal axes of the conventional cell."], "structure": {"cell": {"a": 6.701, "c": 27.213}, "sites": [["Sr", "6c", 0, 0, 0.3343], ["Pb", "3a", 0, 0, 0], ["Pb", "18f", 0.0039, 0.3595, 0.8847], ["O", "6c", 0, 0, 0.2368], ["O", "6c", 0, 0, 0.4301], ["O", "18f", 0.0056, 0.2895, 0.961], ["O", "18f", 0.0154, 0.2791, 0.1378]], "relaxed_in": "r²SCAN", "starting_structure": "a guess, made by putting other elements into another crystal's structure, and relaxing or resizing it with learned potentials"}, "values": {"band_gap_eV": 0.76, "gap_type": "indirect", "valence_top_at": "zone-boundary point k = (0, 0.5, 1)", "conduction_bottom_at": "Γ", "least_direct_gap_eV": 0.95, "least_direct_gap_at": "Γ", "band_gap_with_spin_orbit_eV": 0.77, "least_direct_gap_with_spin_orbit_eV": 0.96}, "ground_state": {"method": "r²SCAN", "program": "dft", "energy_above_hull_meV_per_atom": 0, "band_gap_eV": 0.16, "band_gap_with_spin_orbit_eV": 0.18, "magnetic_order": "none"}, "notes_on_the_results": {"notes": ["The coupling changes the ground state's gap by at most a third, and on average narrows its direct gaps by under a third of the least one, so the bands are taken not to be inverted by it."]}, "run_times": {"this_property": ["HSE06 single point with band energies, 6 runs (25 atoms): from 34 s (25 k-points, bands at 3 k-points) to 55 s (49 k-points, bands at 4 k-points) on 16 vCPUs (Intel Xeon), summing to 4.4 min.", "HSE06+SOC single point with band energies, 2 runs (25 atoms, 32 k-points): 5.1 min (bands at 1 k-point) and 7.1 min (bands at 3 k-points) on 32 vCPUs (Intel Xeon).", "Together these used 7.7 vCPU-hours."]}}